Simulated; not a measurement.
{"material": "Pnma NiSi(111) on I4/mmm KAgO(110)", "family": "metals on semiconductors and insulators", "design": {"substrate": "KAgO", "film": "NiSi", "fit": 1}, "method": "One abrupt interface between two stoichiometric slabs in vacuum, at 0 K, with the film strained to the substrate. Indices are on the axes of each space group's standard setting. Each crystal was relaxed beforehand in r²SCAN+rVV10 in VASP. The learned potential PET-MAD ranked its faces and endings, and with D3 chose the arrangement, and but for magnetic metals and some other magnets set the film's thinning and inner displacements and each slab's far face, which DFT holds as they are. r²SCAN+rVV10 in our DFT code (PAW, 480 eV, dipole correction) relaxed up to 6 Å on each side of the interface, and the same atoms of each slab alone, for up to three pairs of endings. The values are those of the pair with the highest work of separation less the cost of its two cuts, which is the potential's less what the bare slabs gain in DFT. Band edges are those of the unstrained bulk crystals in HSE06, plus any spin–orbit shift from r²SCAN in VASP, lined up by the atoms' potentials in each slab's middle, and followed to the interface along any field there.", "check_against_measurements": {"summary": "The barriers were compared with published measurements on 249 pairs, whatever face was measured and with a pair's two barriers related by its measured gap, and were 0.45 eV off for electrons and 0.53 for holes (root mean square), with the largest misses on wide gaps. Their differences between two substrates under one metal beat predicting none, though for electrons only narrowly without the gaps of over 5 eV, but those between two metals on one substrate didn't: they were 0.44 eV off against 0.38, though 70% of those measured at 0.2 eV or more had the right sign. The works were compared with those of 62 pairs, mostly from liquid drops on ceramics or glass and then raised by 28% (the median by which the solid metals' calculated surface energies exceed their liquids' measured surface tensions), and were 0.76 J/m² too high on average, most of all on nitrides, SiC and diamond, and their differences were worse than predicting none (1.04 against 0.54 J/m²). The dipole is unchecked. Where two metals' barriers were calculated to differ by 0.65 eV or more, the measured difference was typically a third of that, so a ranking of metals is the calculation's, and may not hold in real contacts. The 25 electron barriers that were calculated at 0.6 eV or less, with 1.5 eV or more for holes, were 0.5 eV too low on average. About a fifth of the library was added after this comparison: most of its magnets, ordered alloys and semimetals, every crystal of over 24 atoms, and those with Pr, Nd or a noble gas. Eleven electron barriers with those metals, seven of them Cr's, were then 0.77 eV off, or 0.43 without Cr on BN, which was 2.2 eV too low. Three more were stopped unfinished.", "properties": {"electron barrier": {"bar": "missed, with an error in a change of substrate of 0.63 eV, against a bar of 0.40 and 1.31 for predicting no change", "least_change_taken_as_resolved": "0.65 eV"}, "hole barrier": {"bar": "missed, with an error in a change of substrate of 0.80 eV, against a bar of 0.40 and 1.71 for predicting no change", "least_change_taken_as_resolved": "0.8 eV"}}, "failed": {"a barrier's change between two metals on one substrate": "an error of 0.44 eV, against a bar of 0.40 and 0.38 for predicting no change", "work of separation": "an error in a change of 1.04 J/m², against a bar of 0.45 and 0.54 for predicting no change"}}, "known_limit": "Against measurements of liquid metals on crystals with a gap, this method's works of separation did worse than predicting no change. They are those of ideal, clean faces, and can be many times the measured ones, above all on diamond, SiC and nitrides. Our DFT code often warns that a k-mesh, which is shifted off Γ, lacks the crystal's symmetry. For 107 bulk crystals with that warning, the HSE06 gaps were within 0.1 eV of VASP's. Its effect on the slabs is untested.", "warnings": ["Nothing tests how far the two crystals would react in time, or whether this interface could be grown. Other faces, endings or oxygen contents can give very different values."], "caution": "Some of these results are doubtful; see the notes after them.", "substrate": {"formula": "KAgO", "space_group": "I4/mmm", "lattice_lengths_A": [9.773, 9.773, 5.406], "face": "(110)", "cells_in_the_ending": 1, "outer_planes_before_relaxing": "K₂AgO₂, Ag₂ at 2.2 Å", "on_the_relaxed_bare_face": "each element's outermost atom lies at a depth of 0.0 Å for K, 0.2 Å for O and 0.2 Å for Ag", "hse06_gap_eV": 2.96, "r2scan_rvv10_gap_without_spin_orbit_coupling_eV": 1.88, "spin_orbit_coupling_included": true, "bare_ionisation_energy_eV": 4.22, "bare_electron_affinity_eV": 1.26}, "film": {"formula": "NiSi", "space_group": "Pnma", "lattice_lengths_A": [5.109, 3.329, 5.567], "face": "(111)", "cells_in_the_ending": 1, "outer_planes_before_relaxing": "Ni₂, NiSi at 1.1 Å, NiSi₂ at 1.4 Å, Si at 1.8 Å", "on_the_relaxed_bare_face": "each element's outermost atom lies at a depth of 0.0 Å for Ni and 0.6 Å for Si", "note": "The lattice lengths are the unstrained crystal's, and the bare levels the strained film's.", "bare_work_function_eV": 4.57}, "fit": "3 cells of NiSi(111) on 3 of KAgO(110), with [10-1] along [1-1-1], in 112.1 Å² and 228 atoms; the film is strained by +3.5% and −5.0% in the plane and +0.7% along its normal", "values": {"electron_barrier_eV": 0.61, "hole_barrier_eV": 2.35, "work_of_separation_J_per_m2": 1.11, "shortest_distance_across_A": 1.83, "interface_dipole_eV": 2.7}, "standard_errors": {}, "definitions": {"electron_barrier_eV": "The substrate's conduction edge less the Fermi level.", "hole_barrier_eV": "The Fermi level less the substrate's valence edge.", "work_of_separation_J_per_m2": "The energy to part the interface into two relaxed slabs, with the film still strained.", "shortest_distance_across_A": "The shortest distance between an atom of the substrate and one of the film.", "interface_dipole_eV": "How far joining raises the film's levels against the substrate's, from where a common vacuum level puts them."}, "search": ["the learned potential PET-MAD, with D3's dispersion, relaxed 30 placings of 3 pairs of endings, and has a work of separation of 1.25 J/m² for this one", "KAgO ends, before relaxing and in one cell of its face, in K₂AgO₂, Ag₂ at 2.2 Å", "NiSi ends, before relaxing and in one cell of its face, in Ni₂, NiSi at 1.1 Å, NiSi₂ at 1.4 Å, Si at 1.8 Å"], "other_endings": ["in the same DFT with NiSi ending in Ni, NiSi at 0.8 Å, NiSi₂ at 1.2 Å, Si at 1.5 Å (the cut goes through a plane of Ni₂, and leaves it partly filled, with Ni), which ranks 0.24 J/m² behind: electron barrier 1.04 eV, hole barrier 1.92 eV, dipole +2.56 eV and work of separation 0.76 J/m², with a bare work function of 4.86 eV for NiSi and Ni–O nearest across (its joined cell's furthest atom, of Ag, moved 1.11 Å)", "in the same DFT with NiSi ending in NiSi, NiSi₂ at 0.4 Å, Si at 0.8 Å, Ni₂ at 1.6 Å, which ranks 0.33 J/m² behind: electron barrier 1.43 eV, hole barrier 1.53 eV, dipole +2.21 eV and work of separation 0.80 J/m², with a bare work function of 4.90 eV for NiSi and Si–O nearest across (its joined cell's furthest atom, of O, moved 1.21 Å; less sure, for a rearranged joined cell and the start of a reaction or of mixing)"], "bonding": "shortest distance across 1.83 Å (Ni–O, the film's atom first); contacts within 1.17 times their covalent radii and 0.7 Å of both atoms' shortest: Ni–O 4.5 per nm² at 1.83–1.98 Å, Si–Ag 5.4 per nm² at 2.44–2.99 Å, Ni–Ag 5.4 per nm² at 2.61–3.07 Å, Ni–K 4.5 per nm² at 2.90–3.60 Å, Si–K 4.5 per nm² at 3.28–3.53 Å", "structure": {"cell_A": [[-2.703, 6.91, 0.0], [-13.515, -6.91, 0.0], [0.0, 0.0, 44.8]], "symbols": "K K Ag O O Ag Ag O O Ag K K K K Ag O O Ag Ag O O Ag K K K K Ag O O Ag Ag O O Ag K K K K Ag O O Ag Ag O O Ag K K K K Ag O O Ag Ag O O Ag K K K K Ag O O Ag Ag O O Ag K K K K Ag O O Ag Ag O O Ag K K K K Ag O O Ag Ag O O Ag K K K K Ag O O Ag Ag O O Ag K K Si Ni Si Si Ni Si Ni Ni Si Ni Si Si Ni Si Ni Ni Si Ni Si Si Ni Si Ni Ni Si Ni Si Si Ni Si Ni Ni Si Ni Si Si Ni Si Ni Ni Si Ni Si Si Ni Si Ni Ni Si Ni Si Si Ni Si Ni Ni Si Ni Si Si Ni Si Ni Ni Si Ni Si Si Ni Si Ni Ni Si Ni Si Si Ni Si Ni Ni Si Ni Si Si Ni Si Ni Ni Si Ni Si Si Ni Si Ni Ni Si Ni Si Si Ni Si Ni Ni Si Ni Si Si Ni Si Ni Ni Si Ni Si Si Ni Si Ni Ni", "substrate_atoms": 108, "positions_from_the_learned_potential_A": [[-5.4, 2.28, 6.52], [-5.4, -2.28, 6.52], [-8.11, -0.0, 6.79], [-8.11, 2.05, 6.8], [-5.4, 4.86, 6.8], [-5.4, 4.83, 8.85], [-8.11, 2.08, 8.85], [-5.41, 4.86, 10.89], [-8.11, 2.05, 10.89], [-8.11, 0.0, 10.91], [-5.41, -2.21, 11.06], [-5.41, 2.21, 11.06], [-8.11, 2.21, 13.54], [-5.41, 4.7, 13.54], [-10.81, -0.0, 13.69], [-5.41, 2.05, 13.71], [-5.41, -2.05, 13.71], [-5.41, -2.07, 15.76], [-5.41, 2.07, 15.76], [-5.41, -2.05, 17.8], [-5.41, 2.05, 17.8], [-10.81, -0.0, 17.82], [-5.41, 4.7, 17.97], [-8.11, 2.21, 17.97], [-5.42, 2.23, 20.44], [-5.37, -2.25, 20.43], [-2.66, -0.0, 20.57], [-8.12, 2.03, 20.74], [-5.35, 4.87, 20.74], [-5.28, 5.03, 22.78], [-8.21, 1.6, 22.77], [-5.31, 5.08, 24.9], [-8.44, 1.57, 24.81], [-3.18, 0.18, 24.78], [-7.94, 4.22, 24.47], [-5.54, 2.38, 25.02], [-13.51, -4.63, 6.52], [-2.7, 4.63, 6.52], [-2.7, -0.0, 6.79], [-2.7, 2.05, 6.8], [-13.51, -2.05, 6.8], [-13.51, -2.08, 8.85], [-2.7, 2.08, 8.85], [-13.51, -2.05, 10.89], [-2.7, 2.05, 10.89], [-2.7, 0.0, 10.91], [-2.7, 4.7, 11.06], [-13.51, -4.7, 11.06], [-2.7, 2.21, 13.54], [-13.51, -2.21, 13.54], [-5.41, 0.0, 13.69], [-13.51, -4.86, 13.71], [-2.7, 4.86, 13.71], [-2.7, 4.84, 15.76], [-13.51, -4.84, 15.76], [-2.7, 4.86, 17.8], [-13.51, -4.86, 17.8], [-5.41, 0.0, 17.82], [-13.51, -2.21, 17.97], [-2.7, 2.21, 17.97], [-13.53, -4.64, 20.48], [-2.62, 4.72, 20.46], [-13.52, 0.03, 21.12], [-2.69, 2.05, 20.49], [-13.45, -2.01, 21.21], [-13.28, -2.33, 23.26], [-2.89, 2.09, 22.51], [-13.53, -2.73, 25.33], [-3.07, 2.2, 24.5], [-13.35, 0.94, 25.8], [-2.61, 4.69, 24.54], [-13.89, -5.27, 24.82], [-10.81, 2.28, 6.52], [-10.81, -2.28, 6.52], [-13.51, -0.0, 6.79], [-10.81, -4.86, 6.8], [-8.1, -2.05, 6.8], [-8.11, -2.08, 8.85], [-10.81, -4.83, 8.85], [-8.11, -2.05, 10.89], [-10.81, -4.86, 10.89], [-13.51, 0.0, 10.91], [-10.81, -2.21, 11.06], [-10.81, 2.21, 11.06], [-10.81, -4.7, 13.54], [-8.11, -2.21, 13.54], [0.0, 0.0, 13.69], [-10.81, 2.05, 13.71], [-10.81, -2.05, 13.71], [-10.81, -2.07, 15.76], [-10.81, 2.07, 15.76], [-10.81, -2.05, 17.8], [-10.81, 2.05, 17.8], [0.0, 0.0, 17.82], [-8.11, -2.21, 17.97], [-10.81, -4.7, 17.97], [-10.86, 2.23, 20.44], [-10.83, -2.17, 20.46], [-8.12, 0.01, 20.46], [-10.88, -4.84, 20.86], [-8.12, -2.04, 20.44], [-7.96, -1.94, 22.46], [-11.15, -4.44, 22.86], [-7.79, -2.12, 24.42], [-11.13, -4.07, 24.87], [-7.08, -0.79, 25.87], [-10.24, -1.39, 24.9], [-10.95, 2.38, 24.42], [-1.49, -0.2, 38.28], [-15.42, 0.19, 38.06], [-5.0, 0.25, 38.05], [-3.48, 3.61, 38.07], [-3.0, 1.46, 37.82], [-7.05, 4.32, 37.66], [-3.27, -0.78, 36.88], [-3.25, 5.41, 36.61], [-12.99, -6.5, 35.84], [-3.52, 3.13, 35.66], [-2.8, 1.0, 35.54], [-5.12, -0.26, 35.48], [-7.13, 4.54, 35.27], [-4.88, 4.97, 35.13], [-1.11, -0.06, 34.34], [-14.6, -0.8, 34.11], [-3.63, 3.4, 33.35], [-4.97, -0.79, 33.16], [-0.69, 1.7, 33.0], [-2.98, 0.44, 32.97], [-5.01, 5.23, 32.82], [-2.75, 5.65, 32.63], [-12.49, -6.29, 31.87], [-2.54, 2.19, 31.63], [-5.12, -0.53, 30.85], [-2.84, -0.1, 30.65], [-4.86, 4.7, 30.52], [-0.85, 1.08, 30.46], [-2.83, 5.89, 30.28], [-4.2, 1.72, 30.2], [-3.17, 3.61, 29.41], [-4.07, -1.73, 29.16], [-2.98, 0.12, 28.27], [-0.76, 0.55, 28.15], [-2.8, 5.29, 27.82], [-5.06, 4.06, 28.09], [-4.47, 1.93, 28.0], [-2.21, 2.39, 27.64], [-4.78, -0.39, 27.08], [-4.77, 5.67, 26.64], [-7.8, 2.1, 38.28], [-5.51, 2.49, 38.06], [-8.6, -4.35, 38.05], [-7.09, -0.99, 38.07], [-6.6, -3.14, 37.82], [-10.66, -0.28, 37.66], [-9.58, 1.52, 36.88], [-6.85, 0.8, 36.61], [-5.79, 2.71, 35.84], [-7.12, -1.48, 35.66], [-9.11, 3.31, 35.54], [-11.43, 2.05, 35.48], [-10.73, -0.06, 35.27], [-8.49, 0.36, 35.13], [-7.41, 2.24, 34.34], [-4.69, 1.51, 34.11], [-7.23, -1.2, 33.35], [-11.28, 1.52, 33.16], [-7.0, 4.01, 33.0], [-9.29, 2.74, 32.97], [-8.61, 0.62, 32.82], [-6.35, 1.04, 32.63], [-5.29, 2.93, 31.88], [-6.17, -2.41, 31.63], [-11.45, 1.81, 30.85], [-9.17, 2.23, 30.65], [-8.48, 0.11, 30.51], [-7.17, 3.41, 30.49], [-6.45, 1.3, 30.29], [-7.82, -2.85, 30.15], [-6.8, -0.94, 29.36], [-10.4, 0.57, 29.21], [-9.34, 2.46, 28.31], [-7.07, 2.92, 28.21], [-6.48, 0.81, 27.83], [-8.73, -0.41, 27.99], [-8.12, -2.61, 27.94], [-5.8, -2.24, 27.69], [-11.2, 1.88, 27.28], [-8.36, 1.35, 26.61], [-11.4, -2.5, 38.28], [-9.11, -2.11, 38.06], [-14.91, -2.05, 38.05], [-13.39, 1.31, 38.07], [-12.91, -0.84, 37.82], [-14.26, -4.89, 37.66], [-13.18, -3.09, 36.88], [-10.46, -3.8, 36.61], [-9.39, -1.9, 35.84], [-13.43, 0.82, 35.66], [-12.71, -1.3, 35.54], [-15.03, -2.56, 35.48], [-14.34, -4.67, 35.27], [-12.09, -4.24, 35.13], [-11.02, -2.37, 34.34], [-8.29, -3.1, 34.11], [-13.54, 1.1, 33.35], [-14.88, -3.09, 33.16], [-10.6, -0.6, 33.0], [-12.89, -1.87, 32.97], [-12.22, -3.98, 32.82], [-9.95, -3.57, 32.63], [-8.89, -1.67, 31.87], [-12.47, -0.1, 31.62], [-15.02, -2.81, 30.87], [-12.76, -2.41, 30.66], [-12.08, -4.53, 30.47], [-10.77, -1.2, 30.51], [-10.09, -3.3, 30.29], [-14.1, -0.55, 30.15], [-13.08, 1.36, 29.29], [-14.04, -4.05, 29.16], [-12.89, -2.22, 28.35], [-10.66, -1.67, 28.23], [-10.18, -3.75, 27.79], [-12.34, -5.1, 27.95], [-14.41, -0.36, 27.94], [-12.12, -0.05, 27.66], [-14.52, -2.76, 26.94], [-12.09, -3.4, 26.48]], "relaxed_positions_A": [[-5.4, 2.28, 6.52], [-5.4, -2.28, 6.52], [-8.11, -0.0, 6.79], [-8.11, 2.05, 6.8], [-5.4, 4.86, 6.8], [-5.4, 4.83, 8.85], [-8.11, 2.08, 8.85], [-5.41, 4.86, 10.89], [-8.11, 2.05, 10.89], [-8.11, 0.0, 10.91], [-5.41, -2.21, 11.06], [-5.41, 2.21, 11.06], [-8.11, 2.21, 13.54], [-5.41, 4.7, 13.54], [-10.81, 0.0, 13.69], [-5.41, 2.05, 13.71], [-5.41, -2.05, 13.71], [-5.41, -2.07, 15.76], [-5.41, 2.07, 15.76], [-5.41, -2.05, 17.8], [-5.41, 2.05, 17.8], [-10.81, 0.0, 17.82], [-5.41, 4.7, 17.97], [-8.11, 2.21, 17.97], [-5.43, 2.21, 20.47], [-5.38, -2.25, 20.45], [-2.66, -0.02, 20.53], [-8.13, 2.03, 20.71], [-5.34, 4.85, 20.7], [-5.28, 5.03, 22.76], [-8.21, 1.61, 22.75], [-5.3, 5.04, 24.88], [-8.36, 1.6, 24.79], [-3.18, 0.15, 24.73], [-7.92, 4.22, 24.46], [-5.54, 2.37, 25.01], [-13.51, -4.63, 6.52], [-2.7, 4.63, 6.52], [-2.7, -0.0, 6.79], [-2.7, 2.05, 6.8], [-13.51, -2.05, 6.8], [-13.51, -2.08, 8.85], [-2.7, 2.08, 8.85], [-13.51, -2.05, 10.89], [-2.7, 2.05, 10.89], [-2.7, 0.0, 10.91], [-2.7, 4.7, 11.06], [-13.51, -4.7, 11.06], [-2.7, 2.21, 13.54], [-13.51, -2.21, 13.54], [-5.41, 0.0, 13.69], [-13.51, -4.86, 13.71], [-2.7, 4.86, 13.71], [-2.7, 4.84, 15.76], [-13.51, -4.84, 15.76], [-2.7, 4.86, 17.8], [-13.51, -4.86, 17.8], [-5.41, 0.0, 17.82], [-13.51, -2.21, 17.97], [-2.7, 2.21, 17.97], [-13.52, -4.65, 20.5], [-2.62, 4.71, 20.47], [-13.52, -0.0, 21.08], [-2.69, 2.02, 20.45], [-13.46, -2.04, 21.15], [-13.31, -2.36, 23.22], [-2.88, 2.07, 22.46], [-13.53, -2.75, 25.29], [-3.07, 2.18, 24.44], [-13.39, 1.0, 25.81], [-2.63, 4.66, 24.55], [-13.92, -5.28, 24.81], [-10.81, 2.28, 6.52], [-10.81, -2.28, 6.52], [-13.51, -0.0, 6.79], [-10.81, -4.86, 6.8], [-8.1, -2.05, 6.8], [-8.11, -2.08, 8.85], [-10.81, -4.83, 8.85], [-8.11, -2.05, 10.89], [-10.81, -4.86, 10.89], [-13.51, 0.0, 10.91], [-10.81, -2.21, 11.06], [-10.81, 2.21, 11.06], [-10.81, -4.7, 13.54], [-8.11, -2.21, 13.54], [0.0, 0.0, 13.69], [-10.81, 2.05, 13.71], [-10.81, -2.05, 13.71], [-10.81, -2.07, 15.76], [-10.81, 2.07, 15.76], [-10.81, -2.05, 17.8], [-10.81, 2.05, 17.8], [0.0, 0.0, 17.82], [-8.11, -2.21, 17.97], [-10.81, -4.7, 17.97], [-10.87, 2.22, 20.47], [-10.83, -2.19, 20.5], [-8.14, 0.01, 20.42], [-10.87, -4.88, 20.85], [-8.13, -2.03, 20.41], [-7.96, -1.93, 22.43], [-11.12, -4.47, 22.86], [-7.76, -2.07, 24.38], [-11.05, -3.98, 24.84], [-7.01, -0.73, 25.8], [-10.22, -1.38, 24.89], [-10.92, 2.42, 24.47], [-1.52, -0.2, 38.32], [-15.45, 0.19, 38.09], [-5.03, 0.25, 38.08], [-3.52, 3.61, 38.11], [-3.03, 1.46, 37.86], [-7.09, 4.32, 37.69], [-3.31, -0.78, 36.92], [-3.28, 5.41, 36.65], [-13.03, -6.5, 35.88], [-3.55, 3.13, 35.7], [-2.83, 1.0, 35.58], [-5.15, -0.26, 35.52], [-7.16, 4.54, 35.3], [-4.91, 4.97, 35.17], [-1.14, -0.06, 34.38], [-14.63, -0.8, 34.15], [-3.66, 3.4, 33.38], [-5.0, -0.79, 33.19], [-0.72, 1.7, 33.04], [-3.01, 0.44, 33.01], [-5.04, 5.23, 32.86], [-2.78, 5.64, 32.66], [-12.52, -6.29, 31.89], [-2.58, 2.19, 31.66], [-5.13, -0.54, 30.87], [-2.85, -0.11, 30.68], [-4.87, 4.7, 30.55], [-0.88, 1.09, 30.46], [-2.85, 5.89, 30.29], [-4.22, 1.72, 30.21], [-3.16, 3.6, 29.42], [-4.06, -1.72, 29.16], [-2.97, 0.14, 28.3], [-0.74, 0.54, 28.16], [-2.79, 5.27, 27.8], [-5.05, 4.05, 28.08], [-4.47, 1.93, 28.03], [-2.2, 2.39, 27.61], [-4.72, -0.39, 27.06], [-4.8, 5.66, 26.66], [-7.83, 2.1, 38.32], [-5.54, 2.49, 38.09], [-8.63, -4.35, 38.08], [-7.12, -0.99, 38.11], [-6.64, -3.14, 37.86], [-10.69, -0.29, 37.69], [-9.61, 1.52, 36.92], [-6.88, 0.8, 36.65], [-5.82, 2.71, 35.88], [-7.16, -1.48, 35.7], [-9.14, 3.31, 35.58], [-11.46, 2.05, 35.52], [-10.77, -0.06, 35.3], [-8.52, 0.36, 35.17], [-7.45, 2.24, 34.38], [-4.72, 1.51, 34.15], [-7.26, -1.2, 33.38], [-11.31, 1.52, 33.19], [-7.03, 4.01, 33.04], [-9.32, 2.74, 33.01], [-8.65, 0.62, 32.86], [-6.38, 1.04, 32.66], [-5.31, 2.93, 31.91], [-6.21, -2.41, 31.66], [-11.45, 1.8, 30.87], [-9.17, 2.23, 30.66], [-8.49, 0.1, 30.53], [-7.19, 3.43, 30.5], [-6.47, 1.3, 30.32], [-7.85, -2.83, 30.16], [-6.79, -0.94, 29.36], [-10.4, 0.59, 29.21], [-9.34, 2.48, 28.31], [-7.06, 2.9, 28.23], [-6.45, 0.79, 27.8], [-8.72, -0.41, 27.98], [-8.12, -2.61, 27.96], [-5.77, -2.23, 27.66], [-11.21, 1.89, 27.31], [-8.36, 1.35, 26.6], [-11.43, -2.5, 38.32], [-9.15, -2.11, 38.09], [-14.94, -2.05, 38.08], [-13.43, 1.31, 38.11], [-12.94, -0.84, 37.86], [-14.29, -4.89, 37.69], [-13.22, -3.09, 36.92], [-10.49, -3.8, 36.65], [-9.42, -1.9, 35.88], [-13.46, 0.82, 35.7], [-12.74, -1.3, 35.58], [-15.07, -2.56, 35.52], [-14.37, -4.67, 35.3], [-12.12, -4.25, 35.17], [-11.05, -2.37, 34.38], [-8.33, -3.1, 34.15], [-13.57, 1.1, 33.38], [-14.91, -3.09, 33.19], [-10.63, -0.6, 33.04], [-12.93, -1.87, 33.01], [-12.25, -3.98, 32.86], [-9.99, -3.57, 32.66], [-8.91, -1.68, 31.91], [-12.51, -0.1, 31.66], [-15.02, -2.81, 30.9], [-12.76, -2.42, 30.68], [-12.09, -4.55, 30.48], [-10.79, -1.18, 30.53], [-10.1, -3.29, 30.32], [-14.12, -0.54, 30.15], [-13.07, 1.37, 29.29], [-14.04, -4.04, 29.16], [-12.87, -2.2, 28.35], [-10.63, -1.66, 28.25], [-10.19, -3.73, 27.79], [-12.34, -5.11, 27.93], [-14.42, -0.37, 27.95], [-12.11, -0.06, 27.61], [-14.47, -2.78, 26.94], [-12.09, -3.42, 26.43]], "largest_force_eV_per_A": 0.018}, "notes_on_the_results": {"warnings": ["The joined cell has rearranged, moving an atom of Ag in KAgO by 1.7 Å, and another search could end elsewhere.", "The crystals have begun to react or mix, and the values include that. These atoms have lost at least half of their shortest bonds to their own crystal, and are bonded to the other: 2 O of KAgO (from Ag to Ni) and 2 Ag of KAgO (from O to Si)."]}, "run_times": ["structure search with the learned potential PET-MAD and D3 (228 atoms): 536 s on 16 vCPUs (AMD EPYC).", "r²SCAN+rVV10 potentials and edges of a bulk crystal in our DFT code (12 atoms): 13 s on 16 vCPUs (AMD EPYC).", "HSE06 band edges of a bulk crystal in our DFT code (12 atoms): 20 s on 16 vCPUs (AMD EPYC).", "r²SCAN+rVV10 relaxation of a slab in our DFT code, 7 runs (108 to 228 atoms): 195 to 2,477 s each on 16 vCPUs (Intel Xeon).", "r²SCAN+rVV10 single point of a slab in our DFT code, 7 runs (108 to 228 atoms): 106 to 1,801 s each on 16 vCPUs (Intel Xeon)."]}